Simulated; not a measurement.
{"subject": "Segregation of Ar to the Σ3 (112)[1-10] symmetric tilt boundary of Mo (bcc)", "series": ["Guests at the Σ3 (112)[1-10] symmetric tilt boundary of Mo (bcc), in which the guest changes", "Ar at the grain boundaries of Mo (bcc), in which the boundary changes", "Ar at the Σ3 (112)[1-10] symmetric tilt boundary of bcc metals, in which the host changes"], "method": "Plane-wave PAW r²SCAN, at a cutoff of 450 eV, with no spin–orbit coupling, zero-point energy or entropy. The periodic cell has 120 sites and one guest for every 0.73 nm² of the boundary, 8.9 Å from its images. Its size is fixed, and its second boundary, whose atoms are held, is 12.9 Å away. The learned potential PET-MAD proposed forms at the boundary from 42 starts. r²SCAN relaxed 4 of those forms, mostly the likeliest to be lowest. The perfect crystal, in a cell of 128 sites, was searched likewise. The starts had the guest both on sites and in holes, and an atom that it replaces goes to the perfect crystal. A guest beside a vacancy wasn't tried, and a large one may lie lower there. Relaxations ran to 0.015 eV/Å, looser than the program's default, on 6 k-points with a Gaussian smearing of 0.25 eV. Each energy is a single point on 30 k-points, at a smearing of 0.15 eV, with a search for lower electronic states, extrapolated to no smearing. In those the program solves a few k-points and interpolates to the rest, which isn't its default, and the search's trials take a coarser mesh. The other cells' meshes are about as dense. The other methods are such single points on r²SCAN's lowest structures, scaled to their own volume of Mo: PBEsol (330 eV, lengths × 0.9932) and RPBE (330 eV, lengths × 1.008). Neighbours are an element's atoms up to 1.25 times as far as its nearest. A segregation energy is a form's energy less that of the guest's lowest form in the perfect crystal, so a negative one means that the boundary binds it. Whether the guest would dissolve or precipitate isn't tested.", "known_errors": "In our tests on 14 cases in metals, twice the area moved the lowest segregation energy by 0.04 eV on average (6% of the mean size, and at most 0.20 eV), and the change in the work of separation by 0.05 eV on average (5% of the mean size, and at most 0.39 eV). Harder searches on other potentials found a form over 0.05 eV lower, in the bulk or at the boundary, in none of 40 random cases, and on the faces in 1 of 40.", "lab_check": "This sort missed its lab check, of segregation energies in metals. Differences between guests' enthalpies in one metal were off by 0.43 eV, or 139% of their measured size. The median of three of our higher-energy boundaries stood for a polycrystal. Ours is the lowest site's energy at 0 K, while a measurement is made hot, and averages over many sites.", "clean_boundary": {"method": "r²SCAN", "crystal": "bcc", "sigma": 3, "disorientation_deg": 60.0, "energy_J_m2": 0.627, "excess_volume_A": 0.07, "work_of_separation_J_m2": 5.64, "roomiest_hole_radius_A": 1.95, "roomiest_hole_radius_in_the_bulk_A": 1.76, "repeat_in_coincidence_cells": 1, "found_by": "A search of 3,682 trials on interatomic potentials, ranked by the learned PET-MAD, varied the grains' slide, the boundary's number of atoms and its repeat, at the crystal's composition. r²SCAN relaxed the lowest candidates, and this is the lowest of those that ended soundly, or the simplest that ties with it."}, "in_the_perfect_crystal": [{"form": "in place of Mo", "r²SCAN": {"site_without_the_guest": {"neighbours": "14 Mo at a mean 2.91 Å", "Voronoi_volume_A3": 15.6}, "guest_to_neighbours_A": {"Mo": [2.77, 2.77, 2.77, 2.77, 2.78, 2.78, 2.78, 2.78, 3.2, 3.2, 3.2, 3.2, 3.2, 3.2]}, "guest_Voronoi_volume_A3": 16.4, "largest_move_of_the_host_A": 0.05, "guest_Bader_charge_e": -0.3}}], "at_the_boundary": [{"form": "in place of Mo, 1.4 Å from the plane", "such_places_per_nm2": 16.45, "r²SCAN": {"site_without_the_guest": {"neighbours": "13 Mo at a mean 2.89 Å", "Voronoi_volume_A3": 15.9}, "guest_off_that_site_A": 0.34, "guest_to_neighbours_A": {"Mo": [2.48, 2.66, 2.68, 2.78, 2.85, 2.94, 2.95, 3.04]}, "guest_Voronoi_volume_A3": 17.0, "largest_move_of_the_host_A": 0.12, "guest_Bader_charge_e": -0.28, "segregation_energy_eV": -0.75}}, {"form": "in place of Mo, on the plane (the roomiest site)", "such_places_per_nm2": 8.22, "r²SCAN": {"site_without_the_guest": {"neighbours": "14 Mo at a mean 2.94 Å", "Voronoi_volume_A3": 16.2}, "guest_to_neighbours_A": {"Mo": [2.68, 2.79, 2.8, 2.8, 2.81, 2.83, 2.83, 2.9, 3.2, 3.21, 3.27, 3.27, 3.28, 3.28]}, "guest_Voronoi_volume_A3": 17.1, "largest_move_of_the_host_A": 0.08, "guest_Bader_charge_e": -0.29, "segregation_energy_eV": -0.2}}, {"form": "in place of Mo, 2.6 Å from the plane (the tightest site)", "such_places_per_nm2": 16.45, "r²SCAN": {"site_without_the_guest": {"neighbours": "14 Mo at a mean 2.91 Å", "Voronoi_volume_A3": 15.6}, "guest_off_that_site_A": 0.33, "guest_to_neighbours_A": {"Mo": [2.5, 2.58, 2.58, 2.72, 2.86, 2.96, 2.97, 3.05, 3.11]}, "guest_Voronoi_volume_A3": 16.3, "largest_move_of_the_host_A": 0.19, "guest_Bader_charge_e": -0.31, "segregation_energy_eV": -0.13}}], "lowest_form": {"segregation_energy_eV": {"r²SCAN": -0.75, "PBEsol": -0.54, "RPBE": -0.59}, "agreement": "The methods agree on the sign. In r²SCAN, PBEsol and RPBE the boundary binds the guest. They span 0.21 eV, or 28% of the largest."}, "cohesion": {"method": "The cell is parted at the weakest cut that was found for the clean boundary (others may be as weak) by 13 Å of vacuum, with a dipole correction, and relaxed. The change in the work of separation is the guest's energy on the faces less that in its lowest form at the boundary (Rice and Wang's measure), so a positive one strengthens it and a negative one embrittles it. This is ideal brittle parting, with no plasticity, and it matters only as far as the guest gathers there. r²SCAN relaxed 7 of the potential's forms on the faces.", "lab_check": "This sort passed its lab check, of the sign of a guest's effect on cohesion in metals. Most of those measurements are loose, and the size of the change is unchecked.", "with_the_guest_in_its_lowest_form_on_or_just_under_either_face": {"form": "added, 3.4 Å beyond the outermost plane of a face", "r²SCAN": {"guest_to_neighbours_A": {"Mo": [3.44, 4.25]}, "largest_move_of_the_host_A": 0.02, "guest_Bader_charge_e": -0.02, "change_in_work_function_eV": -0.18, "segregation_energy_eV": -8.57}, "change_in_work_of_separation_eV_per_guest": {"r²SCAN": -7.83, "PBEsol": -7.33, "RPBE": -7.82}, "at_this_coverage": {"r²SCAN": {"J_m2": -1.72, "percent_of_the_clean_work": -30.5}}, "agreement": "The methods agree on the sign. In r²SCAN, PBEsol and RPBE it lowers the work of separation of the boundary. They span 0.50 eV, or 6% of the largest."}, "with_the_guest_left_where_that_cut_finds_it": {"form": "2.5 Å beyond the outermost plane of a face, with one Mo site left empty 2.9 Å away", "r²SCAN": {"site_without_the_guest": {"neighbours": "8 Mo at a mean 2.80 Å"}, "guest_off_that_site_A": 2.93, "guest_to_neighbours_A": {"Mo": [2.89]}, "largest_move_of_the_host_A": 0.1, "guest_Bader_charge_e": -0.02, "change_in_work_function_eV": -0.4, "segregation_energy_eV": -7.78}, "change_in_work_of_separation_eV_per_guest": {"r²SCAN": -7.04, "PBEsol": -6.55, "RPBE": -7.01}, "at_this_coverage": {"r²SCAN": {"J_m2": -1.55, "percent_of_the_clean_work": -27.4}}, "agreement": "The methods agree on the sign. In r²SCAN, PBEsol and RPBE it lowers the work of this parting, which isn't the easiest. They span 0.49 eV, or 7% of the largest."}}, "structure": {"about": "The lowest form at the boundary, relaxed in r²SCAN, in Å, from the guest outwards. The boundary is normal to z.", "cell": [[8.912, 0.0, 0.0], [4.456, 8.186, 0.0], [0.0, 0.0, 25.87]], "atoms": "Ar 0.00 0.00 0.00; Mo -0.02 0.15 2.48; Mo 2.28 -0.87 1.05; Mo -2.31 -0.87 1.05; Mo -0.01 -2.76 -0.38; Mo -0.01 2.83 -0.36; Mo 2.26 0.96 -1.62; Mo -2.27 0.96 -1.61; Mo -0.01 -0.88 -2.91; Mo 2.28 1.94 1.05; Mo -2.30 1.94 1.04; Mo 2.22 -1.81 -1.62; Mo -2.24 -1.81 -1.62; Mo -0.01 1.86 -2.88; Mo -0.01 -2.62 2.40; Mo -0.01 2.85 2.38; Mo 2.20 -3.56 1.03; Mo -2.24 -3.56 1.03; Mo 2.21 1.01 3.66; Mo -2.24 1.01 3.66; Mo 4.44 0.05 -0.35; Mo 2.21 3.66 -1.61; Mo -2.23 3.66 -1.61; Mo 2.21 -1.73 3.64; Mo -2.24 -1.73 3.64; Mo -0.01 -3.60 -2.90; Mo 2.23 0.05 -4.16; Mo -2.24 0.05 -4.16; Mo -0.01 -0.81 4.93; Mo 4.44 0.09 2.39; Mo -4.47 -2.71 -0.34; Mo 4.44 2.82 -0.34; Mo -0.01 1.93 4.94; Mo -4.46 -0.88 -2.88; Mo 2.23 -2.69 -4.17; Mo -2.24 -2.69 -4.17; Mo 2.21 2.78 -4.18; Mo -2.23 2.78 -4.18; Mo -0.01 0.97 -5.46; Mo 4.45 1.86 -2.87; Mo 2.21 3.74 3.65; Mo -2.24 3.74 3.65; Mo -4.47 -2.61 2.39; Mo -0.01 -1.76 -5.44; Mo 4.44 2.82 2.38; Mo -0.01 -3.54 4.93; Mo -4.46 -3.58 -2.89; Mo -0.01 3.69 -5.45; Mo 2.22 0.10 6.21; Mo -2.24 0.10 6.21; Mo -4.47 -0.81 4.93; Mo 4.45 1.92 4.92; Mo 4.45 0.96 -5.45; Mo 2.22 -2.63 6.21; Mo -2.24 -2.63 6.21; Mo 2.22 -0.85 -6.74; Mo -2.23 -0.85 -6.74; Mo 2.22 2.83 6.21; Mo -2.24 2.83 6.21; Mo -4.46 -1.77 -5.46; Mo 2.22 1.87 -6.74; Mo -2.23 1.87 -6.74; Mo -4.47 -3.53 4.93; Mo -0.01 1.00 7.50; Mo -0.01 -1.73 7.50; Mo 4.45 3.68 -5.44; Mo 2.22 -3.58 -6.74; Mo -2.23 -3.58 -6.74; Mo -0.01 0.05 -8.01; Mo -0.01 3.73 7.50; Mo -0.01 -2.68 -8.02; Mo -0.01 2.79 -8.02; Mo 4.45 1.00 7.50; Mo -4.47 -1.73 7.50; Mo 2.22 -0.83 8.79; Mo -2.24 -0.83 8.79; Mo 4.45 0.05 -8.02; Mo 2.22 1.90 8.79; Mo -2.24 1.90 8.79; Mo 4.45 3.73 7.50; Mo -4.46 -2.68 -8.02; Mo 4.45 2.78 -8.02; Mo 2.22 0.98 -9.30; Mo -2.23 0.98 -9.30; Mo 2.22 -1.74 -9.31; Mo -2.23 -1.74 -9.31; Mo 2.22 -3.56 8.79; Mo -2.24 -3.56 8.79; Mo -0.01 0.08 10.07; Mo 2.22 3.71 -9.30; Mo -2.23 3.71 -9.30; Mo -0.01 -2.66 10.06; Mo -0.01 2.80 10.07; Mo 0.00 -0.84 -10.55; Mo 0.00 1.89 -10.55; Mo 4.45 0.07 10.07; Mo 0.00 -3.57 -10.55; Mo -4.46 -2.66 10.07; Mo 4.45 2.80 10.07; Mo -4.46 -0.84 -10.55; Mo 4.45 1.89 -10.55; Mo 2.22 1.00 11.35; Mo -2.23 1.00 11.35; Mo 2.22 -1.73 11.35; Mo -2.23 -1.73 11.35; Mo -4.46 -3.57 -10.55; Mo 2.22 0.09 -11.91; Mo -2.23 0.09 -11.91; Mo 2.22 3.72 11.35; Mo -2.23 3.72 11.35; Mo 2.22 -2.64 -11.91; Mo -2.23 -2.64 -11.91; Mo 2.22 2.81 -11.91; Mo -2.23 2.81 -11.91; Mo 0.00 -0.84 12.60; Mo 0.00 1.89 12.60; Mo 0.00 -3.57 12.60; Mo -4.46 -0.84 12.60; Mo 4.45 1.89 12.60; Mo -4.46 -3.57 12.60"}, "run_times": ["relaxations with the learned potential PET-MAD, which propose the guest's sites, 3 runs (120 to 128 atoms): 136 to 231 s each on 16 vCPUs (AMD EPYC, Intel Xeon).", "r²SCAN relaxation, 11 runs (120 to 129 atoms): 177 to 552 s each on 8 vCPUs (AMD EPYC, AMD EPYC 9755, Intel Xeon).", "r²SCAN single point, with a search for lower electronic states, in the DFT code, 5 runs (120 to 128 atoms): 340 to 1,154 s each on 16 vCPUs (AMD EPYC, Intel Xeon).", "r²SCAN single point, with a search for lower electronic states, in the DFT code, 3 runs (120 to 128 atoms): 34 to 101 s each on one H100.", "PBEsol stresses of the perfect crystal, for its lattice, in the DFT code (1 atoms): 5 s on 16 vCPUs (AMD EPYC).", "PBEsol single point, with a search for lower electronic states, in the DFT code, 2 runs (120 to 128 atoms): 276 to 483 s each on 16 vCPUs (AMD EPYC, Intel Xeon Platinum 8488C).", "PBEsol single point, with a search for lower electronic states, in the DFT code, 3 runs (120 to 128 atoms): 20 to 25 s each on one H200.", "RPBE stresses of the perfect crystal, for its lattice, in the DFT code (1 atoms): 4 s on 16 vCPUs (AMD EPYC).", "RPBE single point, with a search for lower electronic states, in the DFT code, 2 runs (120 to 128 atoms): 163 to 259 s each on 16 vCPUs (AMD EPYC, Intel Xeon).", "RPBE single point, with a search for lower electronic states, in the DFT code, 3 runs (120 to 128 atoms): 17 to 35 s each on one H100.", "RPBE single point, with a search for lower electronic states, in the DFT code, 2 runs (120 atoms): 22 to 36 s each on one H200.", "r²SCAN relaxation, in which at least one calculation stopped for want of memory, 10 runs: 344 to 8,775 s each on 8 vCPUs (AMD EPYC, Intel Xeon).", "r²SCAN relaxation, 4 runs (120 to 121 atoms): 177 to 2,469 s each on 16 vCPUs (AMD EPYC, Intel Xeon).", "r²SCAN relaxation, 6 runs (120 to 121 atoms): 16 to 53 s each on one H100.", "r²SCAN single point, with a search for lower electronic states, in the DFT code (120 atoms): 69 s on one H200.", "PBEsol single point, with a search for lower electronic states, in the DFT code, 2 runs (120 to 121 atoms): 27 to 35 s each on one H100."]}